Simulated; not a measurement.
{"film": "amorphous In–Ga–Zn oxide (In:Ga:Zn = 3:2:1)", "defect": "an oxygen vacancy", "series": "Oxygen vacancies in amorphous In–Ga–Zn oxide (In:Ga:Zn = 3:2:1), from site to site", "method": "Plane-wave PAW DFT in our DFT code, at the one k-point (¼, ¼, ¼) and at the film's own fixed lattice. r²SCAN found the structures, with the middle of a smooth cutoff at 330 eV in the searches and then at 540 eV. HSE06, DD-PBE0 and HISS are single points at those structures, at 510 eV. DD-PBE0 has 1/ε∞ = 0.267 of exact exchange, by the film's calculated ε∞, and HISS is a double range-separated hybrid. An even number of electrons was relaxed without spin, and then tested for a lower magnetic state in r²SCAN, but in the hybrids only at saddles with a narrow gap. \"HSE06, relaxed\" is no single point, but has each structure converged again in HSE06. At each charge DFT relaxed starting structures about the site, and for a full shell that stayed there a learned potential proposed more. The lowest form at the site was taken, which needn't be the lowest in the cell. Where hops were searched, it then settled, step by step, into any lower minimum that it reaches with its electrons kept, either over less than 0.2 eV or, if that minimum is no hop away, by a way no higher than its lowest hop. Values are for the settled form unless they say otherwise. A vacancy lies at that O site of the perfect film which is left over when all O are matched to those by the least movement, so it can move while trapped electrons stay on some of the same metals. An ionised one often settles at another site, and its main level then includes that move. Annealing, which wasn't done, would let an ionised one find lower sites and the glass close up further about it, and so raise its levels. A hop moves an O or H by over 1.5 Å to another site, or changes what an H is bonded to. It keeps any trapped electrons at every minimum and saddle on its way, and in r²SCAN has a barrier back of at least 0.15 eV. Its barrier is r²SCAN's highest saddle over the start, with no zero-point energy or correction for images. Where it has several, those within 0.1 eV of that one were tested too, and some lower ones, as where its prefactor is large. Its rate adds the waiting time over any of them that lengthens the wait by a quarter or more in some method. An untested one may still be the slowest. A rate is along that one way, and counts no time in any minimum but the start. A hop's end may fall further. A single hop may be undone, so these aren't the activation energies of diffusion. Climbing-image nudged elastic bands (NEBs) ran towards the likeliest neighbouring minima. A saddle was sought at each hump, and any that converged was relaxed down both sides, until saddles, or NEBs with no hump, joined the two ends, or a few rounds had run. The lowest hops found are given, with each sort of end in turn. Rates are from harmonic transition-state theory with quantum modes and no thermal expansion, times Skodje and Truhlar's tunnelling factor for a parabolic barrier. A prefactor is one saddle's rate divided by exp(−barrier/kT), so it includes the zero-point energy, which the barrier leaves out. Every method's rate has r²SCAN's prefactor, in which any other mode within 15 cm⁻¹ of zero counts as 15. The modes are the whole cell's, at the lower cutoff. Structures and charges are r²SCAN's. In, Ga and Zn count as bonded to O within 2.65, 2.35 and 2.5 Å, and to H within 2.45, 2.2 and 2.25. A bond to O is broken or made if it passes that by 0.15 Å on both sides. Coordinates are in Å from the O, the vacant site, the H or the middle of two H.", "film's_making": "The film is modelled by 8 cubic, periodic and stoichiometric cells of 174 atoms, with no surface and no hydrogen of their own. A learned potential cooled each from a melt, at 10 K/ps from 1,900 to 700 K, at no pressure. r²SCAN relaxed the cells to zero pressure, though a cube keeps a shear stress of about 1 GPa, and aged them: it put a vacancy (neutral, and +2) or a proton at each O, or a hydride beside each metal atom, relaxed, undid that and relaxed again, and kept any form that was over 0.04 eV lower with no O–O or metal–metal bond. A wider search can still find lower ones. A sputtered or ALD film isn't made so, and its structure may differ.", "known_errors": "At 34 sites r²SCAN's search was repeated with twice the effort and another seed. Of their 50 lowest barriers, 37 stayed within 0.05 eV. The rest moved by a median of 24%, and three several-fold, mostly as the defect began in another form. At the full cutoff and with opposite finite differences, 12 hops' r²SCAN prefactors moved by 0.08 of a decade (root mean square; 20%), but the harmonic approximation itself wasn't tested. Converged again in cells eight times as large, in r²SCAN at the lower cutoff, 61 barriers moved by 0.10 eV (root mean square; 12% of their mean), and most where the defect rearranges the film widely. Nine more had saddles whose filled level lay over r²SCAN's conduction edge or within 0.3 eV of it, and at least four of those ionised. Even with their electrons kept at the defect, the nine fell by 25% on average (17% in HSE06 at those structures), and two by over 75%. At the same structures, 31 r²SCAN barriers differed in VASP by 0.05 eV (root mean square; 6%). Against the RPA at the same structures, 36 barriers of defects with H were on average 12% lower in r²SCAN, and 7 to 8% in HSE06 and DD-PBE0, while HISS's scattered by 12%. For 24 of bare vacancies, the root mean square difference was 5% in HSE06 and DD-PBE0, 10% in r²SCAN and 14% in HISS. ", "lab_check": "We found no measured barrier or rate that is known to be this defect's, so these values are unchecked. Models of films' anneals and transistors' drift that were built on like calculations have missed their tests against measurements.", "cell": {"atoms": "In36 Ga24 Zn12 O102", "side_Å": 12.98, "film's_density_g/cm³": 6.15}, "site": "cell 5, site 73 (In2Ga), an O that was chosen at random, apart from its cell's others", "note_on_the_runs": "A run of rough relaxations has up to four, with the time of all and the steps of the longest.", "run_times": ["rough r²SCAN relaxations of a search, in our DFT code, 10 runs (173 atoms): 211 to 1,199 s each on 4 vCPUs (AMD EPYC, Intel Xeon).", "rough r²SCAN bands, with their saddles and descents, in our DFT code, 24 runs (173 atoms): 295 to 2,885 s each on 8 vCPUs (AMD EPYC, Intel Xeon).", "rough r²SCAN bands, with their saddles and descents, in our DFT code, 30 runs (173 atoms): 141 to 2,924 s each on 4 vCPUs (AMD EPYC, Intel Xeon).", "a rough r²SCAN saddle and its descents, in our DFT code (173 atoms): 503 s on 4 vCPUs (AMD EPYC 9755).", "r²SCAN saddle search and single point, in our DFT code, 5 runs (173 atoms): 227 to 788 s each on 8 vCPUs (AMD EPYC, Intel Xeon).", "single points in HSE06, DD-PBE0, HISS, with the search for lower states, in our DFT code, 8 runs (173 atoms): 39 to 63 s each on one H100.", "HSE06 saddle search and single point, in our DFT code, 4 runs (173 atoms): 28 to 52 s each on one H100.", "r²SCAN relaxation and single point, in our DFT code, 4 runs (173 atoms): 182 to 380 s each on 8 vCPUs (AMD EPYC, Intel Xeon).", "HSE06 relaxation and single point, in our DFT code, 4 runs (173 atoms): 22 to 39 s each on one H100.", "the whole cell's rough r²SCAN force constants, by finite differences, in our DFT code, 7 runs (173 atoms): 196 to 293 s each on one H100.", "single points in r²SCAN, HSE06, DD-PBE0, HISS, with the search for lower states, in our DFT code, 2 runs (173 atoms): 42 to 53 s each on one H100."]}